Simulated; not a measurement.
{"series": "Pairs of F on a site of O with a defect on a site of Zr in monoclinic ZrO2, at the charge +1", "what_changes": "the partner", "about": "These values are gathered from the members' own records, and the series may have further members that aren't given here. A pair of members is compared in the methods that have both. The methods disagree on it if two put it in opposite orders, each by more than any stated margin, and it's otherwise too close to tell if one is within that margin. Signs are counted likewise. A percentage is null where the mean size is within the margin. Agreement between methods doesn't show that they're right.", "quantities": [{"quantity": "the relaxation volume with the Fermi level tied to the conduction band's edge, in Å³", "methods_and_checks": ["Plane-wave PAW DFT, from supercells' stresses, with each method on its own lattice. Against measurements, and as a share of their mean size, HSE06 missed the volumes of 12 dopants in Si, Ge, GaAs and diamond by 20% on average, the pressure shifts of 16 levels in Si, Ge, GaAs and InP by 19%, and the traceless dipoles of 6 defects in Si and diamond by 26%, with every clear sign right. Most of those levels' shifts are largely the band's own. No other host was checked, and so no oxide or nitride."], "members": [{"member": "Ge on a site of Zr", "HSE06": -1.4, "DD-r²SCAN": -1.0, "r²SCAN": -0.9}, {"member": "Nb on a site of Zr", "HSE06": -2.1, "DD-r²SCAN": -2.0, "r²SCAN": -2.2}, {"member": "Sc on a site of Zr", "HSE06": -0.1, "DD-r²SCAN": -0.3, "HSEsol": 0.1}, {"member": "Si on a site of Zr", "HSE06": -3.2, "DD-r²SCAN": -2.4, "r²SCAN": -2.4}, {"member": "Ti on a site of Zr", "HSE06": -5.6, "DD-r²SCAN": -5.9, "r²SCAN": -5.8}, {"member": "Y on a site of Zr", "HSE06": 5.9, "DD-r²SCAN": 6.0, "HSEsol": 5.5}], "agreement": {"margin": 0.7, "all methods": {"on_each_member's_sign": {"agree": 5, "disagree": 0, "too_close_to_tell": 1}, "on_each_pair's_order": {"agree": 12, "disagree": 0, "too_close_to_tell": 3}}, "DD-r²SCAN against HSE06": {"on_each_member's_sign": {"agree": 5, "disagree": 0, "too_close_to_tell": 1}, "on_each_pair's_order": {"agree": 12, "disagree": 0, "too_close_to_tell": 3}, "mean_difference": 0.15, "mean_absolute_difference_as_percent_of_the_mean_size": 10.4, "mean_absolute_difference_in_changes_between_members_as_percent_of_their_mean_size": 10.8}, "r²SCAN against HSE06": {"on_each_member's_sign": {"agree": 4, "disagree": 0}, "on_each_pair's_order": {"agree": 4, "disagree": 0, "too_close_to_tell": 2}, "mean_difference": 0.25, "mean_absolute_difference_as_percent_of_the_mean_size": 13.0, "mean_absolute_difference_in_changes_between_members_as_percent_of_their_mean_size": 26.3}, "HSEsol against HSE06": {"on_each_member's_sign": {"agree": 1, "disagree": 0, "too_close_to_tell": 1}, "on_each_pair's_order": {"agree": 1, "disagree": 0}, "mean_difference": -0.1, "mean_absolute_difference_as_percent_of_the_mean_size": 10.0, "mean_absolute_difference_in_changes_between_members_as_percent_of_their_mean_size": 10.0}}}]}